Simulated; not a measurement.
{"formula": "Na4CaSi2Se6", "space_group": "C2", "property": "Bader charges", "method": {"name": "r²SCAN, with Bader's analysis of the density", "program": "our DFT code", "known_error": "In our tests on over 100 crystals, our DFT code's and VASP's mean charges of an element differed by 0.01 e in the median, and by about 0.3 e at most, in perchlorates, where our DFT code's match a calculation with all the electrons."}, "notes": ["A Bader charge is not an oxidation state: in a salt it's usually smaller, and in an alloy it also counts how the atoms share the space.", "Our own script averages the atoms' charges, and gives any maximum of the density on a bond between two like atoms of a non-metal or metalloid to those atoms.", "The remaining notes are on the crystal's structure and ground state.", "The gap in r²SCAN is typically 20 to 30% too narrow, by our tests."], "structure": {"cell": {"a": 7.834, "b": 12.188, "c": 7.062, "beta": 107.09}, "sites": [["Na", "2a", 0, 0, 0], ["Na", "2a", 0, 0.3082, 0], ["Na", "2a", 0, 0.6439, 0], ["Na", "2b", 0, 0.4691, 0.5], ["Ca", "2b", 0, 0.8257, 0.5], ["Si", "4c", 0.1557, 0.1505, 0.5564], ["Se", "4c", 0.2398, 0.9943, 0.742], ["Se", "4c", 0.2462, 0.6528, 0.7174], ["Se", "4c", 0.2464, 0.8024, 0.2525]], "relaxed_in": "r²SCAN", "starting_structure": "a guess, made by putting other elements into another crystal's structure, and relaxing or resizing it with learned potentials"}, "values": {"mean_charges_e": {"Na": 0.86, "Ca": 1.51, "Si": 1.67, "Se": -1.38}, "mean_basin_volumes_Å3": {"Na": 10.0, "Ca": 14.1, "Si": 10.8, "Se": 41.1}}, "ground_state": {"method": "r²SCAN", "program": "our DFT code", "energy_above_hull_meV_per_atom": 0, "magnetic_order": "none"}, "run_times": {"this_property": ["Our DFT code, r²SCAN single point with Bader charges (13 atoms, 150 k-points): 12 s on 16 vCPUs (AMD EPYC)."]}}